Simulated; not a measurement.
{"film": "amorphous In–Ga–Zn oxide (In:Ga:Zn = 2:1:1)", "defect": "one added Cl", "series": "Added Cl atoms in amorphous In–Ga–Zn oxide (In:Ga:Zn = 2:1:1), from site to site", "method": "Plane-wave PAW DFT in our DFT code, at the one k-point (¼, ¼, ¼) and at the film's own fixed lattice. r²SCAN found the structures, with the middle of a smooth cutoff at 330 eV in the searches and then at 540 eV. HSE06, DD-PBE0 and HISS are single points at those structures, at 510 eV. DD-PBE0 has 1/ε∞ = 0.267 of exact exchange, by the film's calculated ε∞, and HISS is a double range-separated hybrid. An even number of electrons was relaxed without spin, and then tested for a lower magnetic state in r²SCAN, but not in the hybrids. \"HSE06, relaxed\" is no single point, but has each structure converged again in HSE06. At each charge DFT relaxed starting structures about the site. Where a first round of those gave a form of the wanted sort, with an even number of electrons, a learned potential proposed more. The lowest form of that sort was taken, which needn't be the lowest in the cell. Where hops were searched, it then settled, step by step, into any lower minimum that it reaches with its charge kept, either over less than 0.2 eV or, if that minimum is no hop away, by a way no higher than its lowest hop. The film wasn't annealed about it. Only the ion Cl⁻ was searched, between the film's atoms or in the place of an O that it pushes out. The first starts lay within about 3.5 Å of the chosen O, and were followed wherever they relaxed to. A hop moves the defect by over 1.5 Å, or changes which anions are bonded to each other. It keeps its charge all the way, and in r²SCAN has a barrier back of at least 0.15 eV. Ways on which the charge leaves for a band weren't aimed at, and don't count. A move of under 2.5 Å counts only if the ion both loses a metal and gains one. Changing places with an O was hardly searched. A hop may only cross the void that it's in, and leaving that can take several times as much, so the lowest doesn't show how mobile it is. A hop's barrier is r²SCAN's highest saddle over the start, with no zero-point energy or correction for images. Where it has several, those within 0.1 eV of that one were tested too, and some lower ones, as where its prefactor is large. Its rate adds the waiting time over any of them that lengthens the wait by a quarter or more in some method. An untested one may still be the slowest. A rate is along that one way, and counts no time in any minimum but the start. A hop's end may fall further. A single hop may be undone, so these aren't the activation energies of diffusion. Climbing-image nudged elastic bands (NEBs) ran towards the likeliest neighbouring minima. A saddle was sought at each hump, and any that converged was relaxed down both sides, until saddles, or NEBs with no hump, joined the two ends, or a few rounds had run. The lowest hops found are given, with each sort of end in turn. Rates are from harmonic transition-state theory with quantum modes and no thermal expansion, times Skodje and Truhlar's tunnelling factor for a parabolic barrier. A prefactor is one saddle's rate divided by exp(−barrier/kT), so it includes the zero-point energy, which the barrier leaves out. Every method's rate has r²SCAN's prefactor, in which any other mode within 15 cm⁻¹ of zero counts as 15. The modes are the whole cell's, at the lower cutoff. Structures and charges are r²SCAN's. A way that was still unjoined after a few rounds of NEBs was dropped, unless those put it under every joined hop, in which case more were run. In, Ga and Zn count as bonded to O, F or N within 2.65, 2.35 and 2.5 Å, and to Cl within 0.35 more. Two anions are bonded within 2.1 Å, or 2.3 with Cl. A metal's count of O leaves out an added O₂. Its bond to O is broken or made if it passes that length by 0.15 Å on both sides.", "film's_making": "The film is modelled by 8 cubic, periodic and stoichiometric cells of 171 atoms, with no surface and no hydrogen of their own. A learned potential cooled each from a melt, at 10 K/ps from 1,900 to 700 K, at no pressure. r²SCAN relaxed the cells to zero pressure, though a cube keeps a shear stress of about 1 GPa, and aged them: it put a vacancy (neutral, and +2) or a proton at each O, or a hydride beside each metal atom, relaxed, undid that and relaxed again, and kept any form that was over 0.04 eV lower with no O–O or metal–metal bond. A wider search can still find lower ones. A sputtered or ALD film isn't made so, and its structure may differ.", "known_errors": "At 14 sites of seven such defects in two compositions, r²SCAN's search was repeated with about twice the starts and paths. Two, of F and Cl in an O's place, found lower starts and hadn't ended. Of the others' 14 lowest barriers, eight stayed within 0.05 eV, and six fell, by 3 to 23%, so a lower hop is often missed. Converged again in cells four times as large, in r²SCAN at the lower cutoff, 13 barriers moved by 0.06 eV (root mean square; 4% of their mean), and one of them by about 20%. Another, which moves 26 atoms, didn't converge there. At the same structures, 94 r²SCAN barriers, none of them O₂'s, differed in VASP by 0.05 eV (root mean square; 4% of their mean), and the oxide ion's by 9%. Against the RPA at the same structures, 131 barriers of F, Cl, N₂ and the oxide ion differed by 8% in r²SCAN, 4% in HSE06, 5% in DD-PBE0 and 14% in HISS (root mean squares, over their mean of 1.3 eV). These defects' prefactors weren't tested, and nor was the harmonic approximation.", "lab_check": "We know of no measured barrier or rate that is surely this defect's, so these values are unchecked.", "cell": {"atoms": "In36 Ga18 Zn18 O99", "side_Å": 13.0, "film's_density_g/cm³": 6.1}, "site": "cell 6, site 131, an O that was chosen at random, apart from its cell's others", "charges": [{"charge": "−1", "start": {"it_is": "a chloride ion", "its_anions": [{"atom": "Cl", "its_metals_(and_how_many_O_each_has)": "In at 2.62 Å (6 O), In at 2.65 Å (5 O), In at 2.77 Å (5 O), In at 2.96 Å (5 O), In at 2.97 Å (6 O)", "Bader_charge_e": -0.7}]}, "search": "21 relaxations at neighbouring places, 33 NEBs and 25 saddles, some of which may be the same", "hops": [{"hop": "Cl moves to another place", "its_move_Å": 2.99, "its_metals": {"kept": "In", "lost": "In4", "gained": "InGa"}, "saddles_on_the_way": 2, "film's_change": {"furthest_move": "Cl by 2.99 Å", "move_over_0.5_Å": "1 Cl, 8 O, 1 Zn, 1 Ga and 1 In", "bonds_broken": "2 In–O, 1 Ga–O and 1 Zn–O", "bonds_made": "3 In–O, 1 Ga–O and 2 Zn–O"}, "saddle": {"its_unstable_mode_moves_most": "O", "its_anions": [{"atom": "Cl", "its_metals_(and_how_many_O_each_has)": "In at 2.45 Å (5 O), Zn at 2.58 Å (4 O), Ga at 2.66 Å (4 O), In at 2.72 Å (5 O)", "Bader_charge_e": -0.66}], "moving_O's_metals": "Ga at 1.82 Å (4 O), Ga at 1.88 Å (4 O)", "atoms_within_3.5_Å_of_the_moving_O_xyz": "O 0.00 0.00 0.00; Ga -0.15 -0.94 -1.55; Ga -1.09 0.10 1.52; O -2.46 0.83 0.45; In -1.33 2.09 -1.06; O -0.13 1.45 2.35; O 1.69 2.05 -1.10; O 0.20 0.26 -2.95; O -1.77 -1.85 -1.55; Cl -1.07 -2.54 1.25; O 1.05 -2.28 -1.88; O 2.60 0.67 1.77; In 2.19 -1.33 1.95; In 3.16 0.85 -0.25", "imaginary_wavenumber_cm⁻¹": 104}, "end": {"it_is": "a chloride ion", "its_anions": [{"atom": "Cl", "its_metals_(and_how_many_O_each_has)": "Ga at 2.42 Å (4 O), In at 2.55 Å (5 O), In at 2.63 Å (5 O)", "Bader_charge_e": -0.66}]}, "end_over_the_start_eV": {"r²SCAN": 0.78, "HSE06": 0.91, "DD-PBE0": 0.94, "HISS": 1.18, "HSE06, relaxed": 0.91}, "barrier_eV": {"r²SCAN": 1.6, "HSE06": 1.69, "DD-PBE0": 1.73, "HISS": 1.92, "HSE06, relaxed": 1.68}, "barrier's_range_across_methods": {"eV": 0.33, "percent_of_their_mean": 19}, "zero-point_change_eV": -0.05, "rates": {"100 °C": {"prefactor_THz": 1100.0, "log10_of_the_rate_per_second": {"r²SCAN": -6.5, "HSE06": -7.8, "DD-PBE0": -8.3, "HISS": -10.9, "HSE06, relaxed": -7.6}, "range_in_decades": 4.4}, "250 °C": {"prefactor_THz": 1000.0, "log10_of_the_rate_per_second": {"r²SCAN": -0.4, "HSE06": -1.3, "DD-PBE0": -1.6, "HISS": -3.5, "HSE06, relaxed": -1.1}, "range_in_decades": 3.1}, "400 °C": {"prefactor_THz": 1000.0, "log10_of_the_rate_per_second": {"r²SCAN": 3.1, "HSE06": 2.3, "DD-PBE0": 2.1, "HISS": 0.6, "HSE06, relaxed": 2.4}, "range_in_decades": 2.4}}, "notes": ["Its prefactor is unusually large, as the modes are much softer at the saddle. The harmonic rate may be too high, or another of its saddles may limit it."]}, {"hop": "Cl moves to another place", "its_move_Å": 3.93, "its_metals": {"kept": "In", "lost": "In4", "gained": "Zn"}, "saddles_on_the_way": 2, "film's_change": {"furthest_move": "Cl by 3.93 Å", "move_over_0.5_Å": "1 Cl, 1 Zn and 5 O", "bonds_broken": "1 Ga–O and 2 Zn–O", "bonds_made": "1 In–O and 1 Zn–O"}, "saddle": {"its_unstable_mode_moves_most": "Cl", "its_anions": [{"atom": "Cl", "its_metals_(and_how_many_O_each_has)": "Ga at 2.40 Å (5 O), In at 2.48 Å (5 O), Zn at 2.57 Å (4 O), In at 2.63 Å (6 O), In at 2.99 Å (6 O)", "Bader_charge_e": -0.67}], "atoms_within_3.5_Å_of_the_moving_Cl_xyz": "Cl 0.00 0.00 0.00; Ga 0.00 2.39 0.24; In 0.92 -2.30 0.21; Zn -1.60 -1.16 -1.64; O -1.23 -2.30 0.08; In -2.25 -0.34 1.31; O 1.44 1.93 -1.11; O -1.32 1.81 1.55; O 2.62 -1.13 0.69; O -0.80 0.36 -2.84; O 1.47 1.78 1.88; In 2.83 0.93 0.32; O -2.92 0.23 -0.69; Ga 0.86 1.27 -2.73; O -1.33 3.02 -1.12", "imaginary_wavenumber_cm⁻¹": 64}, "end": {"it_is": "a chloride ion", "its_anions": [{"atom": "Cl", "its_metals_(and_how_many_O_each_has)": "Zn at 2.32 Å (3 O), In at 2.59 Å (5 O)", "Bader_charge_e": -0.67}]}, "end_over_the_start_eV": {"r²SCAN": 1.56, "HSE06": 1.49, "DD-PBE0": 1.48, "HISS": 1.36, "HSE06, relaxed": 1.47}, "barrier_eV": {"r²SCAN": 2.06, "HSE06": 2.12, "DD-PBE0": 2.14, "HISS": 2.31, "HSE06, relaxed": 2.11}, "barrier's_range_across_methods": {"eV": 0.25, "percent_of_their_mean": 12}, "zero-point_change_eV": -0.04, "rates": {"100 °C": {"prefactor_THz": 39.0, "log10_of_the_rate_per_second": {"r²SCAN": -14.3, "HSE06": -15.0, "DD-PBE0": -15.4, "HISS": -17.6, "HSE06, relaxed": -14.9}, "range_in_decades": 3.3}, "250 °C": {"prefactor_THz": 35.0, "log10_of_the_rate_per_second": {"r²SCAN": -6.3, "HSE06": -6.9, "DD-PBE0": -7.1, "HISS": -8.7, "HSE06, relaxed": -6.8}, "range_in_decades": 2.4}, "400 °C": {"prefactor_THz": 33.0, "log10_of_the_rate_per_second": {"r²SCAN": -1.9, "HSE06": -2.3, "DD-PBE0": -2.5, "HISS": -3.8, "HSE06, relaxed": -2.3}, "range_in_decades": 1.9}}}], "barriers_of_the_other_hops_that_were_found,_in_r²SCAN_at_the_lower_cutoff_eV": [2.59]}], "note_on_the_runs": "A run of rough relaxations has up to four, with the time of all and the steps of the longest.", "run_times": ["rough r²SCAN relaxations of a search, in our DFT code, 6 runs (172 atoms): 213 to 906 s each on 4 vCPUs (AMD EPYC, Intel Xeon).", "rough r²SCAN bands, with their saddles and descents, in our DFT code, 33 runs (172 atoms): 222 to 8,381 s each on 4 vCPUs (AMD EPYC, Intel Xeon).", "r²SCAN saddle search and single point, in our DFT code, 2 runs (172 atoms): 301 to 707 s each on 8 vCPUs (Intel Xeon).", "single points in HSE06, DD-PBE0, HISS, with the search for lower states, in our DFT code, 4 runs (172 atoms): 43 to 63 s each on one H100.", "HSE06 saddle search and single point, in our DFT code, 2 runs (172 atoms): 31 to 33 s each on one H100.", "r²SCAN relaxation and single point, in our DFT code, 2 runs (172 atoms): 249 to 536 s each on 8 vCPUs (Intel Xeon).", "HSE06 relaxation and single point, in our DFT code, 2 runs (172 atoms): 23 to 28 s each on one H100.", "the whole cell's rough r²SCAN force constants, by finite differences, in our DFT code, 3 runs (172 atoms): 207 to 226 s each on one H100."]}